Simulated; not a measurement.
{"formula": "Cs(O2)4", "space_group": "Immm", "property": "effective masses", "method": {"name": "r²SCAN+rVV10 without spin–orbit coupling or phonons, as the bare bands' conductivity masses, averaged over each edge's carriers at 300 K", "program": "The DFT code and BoltzTraP2 26.3.1"}, "notes": ["A carrier's mass is the harmonic mean over directions.", "The distance to the next band is the least at one k-point, among the states within 0.1 eV of the edge.", "The masses are averaged over magnetic domains.", "The moments are held in their order, which a real crystal may have lost at 300 K. Another order, even of nearly the same energy, can halve or double a heavy mass.", "The remaining notes are on the crystal's structure and ground state.", "Where the moments lie on non-metals, the gap in r²SCAN+rVV10 can be far narrower than a hybrid functional's.", "r²SCAN+rVV10 can choose the wrong magnetic order, or give one to a crystal that really has none."], "caution": "Some of these results are doubtful; see the notes after them.", "values": {"electron_mass_mₑ": 5.3, "electron_masses_by_direction_mₑ": {"along b": 4.4, "along a": 5.7, "along c": 6.0}, "electron_density_of_states_mass_mₑ": 6.3, "effective_density_of_conduction_states_at_300_K_per_cm3": 4e+20, "distance_to_the_next_conduction_band_of_its_spin_eV": 0.02, "hole_mass_mₑ": 13, "hole_masses_by_direction_mₑ": {"along c": 12, "along b": 12, "along a": 15}, "hole_density_of_states_mass_mₑ": 10, "effective_density_of_valence_states_at_300_K_per_cm3": 8e+20, "distance_to_the_next_valence_band_of_its_spin_eV": 0.48}, "structure": {"cell": {"a": 6.09, "b": 6.426, "c": 6.89}, "sites": [["Cs", "2a", 0, 0, 0], ["O", "8l", 0, 0.305, 0.4097], ["O", "8m", 0.2728, 0, 0.4114]], "relaxed_in": "r²SCAN+rVV10", "starting_structure": "a guess, made by putting other elements into another crystal's structure, and relaxing or resizing it with learned potentials"}, "ground_state": {"method": "r²SCAN+rVV10", "program": "dft", "energy_above_hull_meV_per_atom": 0, "magnetic_order": "antiferromagnetic"}, "notes_on_the_results": {"notes": ["The gap of these bands, 0.62 eV, is well under HSE06's, 1.41, so their edges may be other states than the real ones, or have other shapes.", "The magnetic cell is twice as large as the crystal's primitive cell. That folds the bands, so the next band can be the same one, brought from another wavevector.", "The remaining notes are on the crystal's structure and ground state.", "The crystal's relaxation began in space group C2/m with 9 atoms in the primitive cell, and ended within 0.03 Å of the higher symmetry of space group Immm.", "The crystal's strongest bonds, judged by their lengths, formed chains before its relaxation, and now form a three-dimensional network.", "Learned potentials relaxed some other structures of this formula and put them higher, and DFT didn't calculate them, so one may still be lower.", "In its magnetic order, a distortion strains the crystal by up to 0.4% and shifts atoms by up to 0.01 Å, which is averaged out in the structure that is given."], "on_the_method": {"known_error": "We have no test on magnets or on bands as narrow as its electrons' and holes', whose masses depend strongly on the functional, and whose real carriers often hop as small polarons."}}, "run_times": {"this_property": ["r²SCAN+rVV10 single point with band energies, 6 runs (18 atoms, 140 k-points, spin-polarised): from 10 s (bands at 2 k-points) to 76 s (bands at 320 k-points) on 16 vCPUs, summing to 4.4 min.", "BoltzTraP2, band interpolation and Boltzmann transport (18 atoms, 12 bands, 480 irreducible k-points): 15 s on 4 vCPUs (AMD EPYC).", "Together these used 71 vCPU-minutes."]}}